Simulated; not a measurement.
{"property": "local vibrational modes of a defect", "host": "β-Si₃N₄", "formula": "Si3N4", "defect": "B on a site of Si paired with Hf on a site of Si", "symbol": "B_Si–Hf_Si", "charge": "-1", "space_group_of_the_host": "P6_3/m", "series": ["Local modes of B on a site of Si paired with another defect, in β-Si₃N₄", "Local modes of B_Si–Hf_Si in β-Si₃N₄, by charge", "Local modes of B_Si–Hf_Si(-1) across hosts"], "method": "Every value is calculated by DFT, and not measured, in the plane-wave PAW program VASP 6.6.1, and is in the meta-GGA r²SCAN unless it's under another method's name. The cell has 84 sites, on the lattice of r²SCAN in our DFT code, with one mean-value k-point, a cutoff of 500 eV and the PAW files B_GW, Hf_sv_GW, N_GW_new and Si. Its charge has a uniform background, and its forces no correction for that. Each run began with a rough one in PBEsol, from neutral atoms, whose mismatch in charge can set off a BRMIX warning there. The form and spin that it starts from were the lowest at this charge in HSE06, in a search of many sites, shapes and spins in our DFT code, on an earlier build, in which this charge is stable for some Fermi levels. That leaves out states whose carrier spreads into the host's bands. Such a search misses a lower form in about 4% of cases. r²SCAN relaxed that start, and moved the light atom (B#1) by ±0.02 Å along three axes. The other force constants began as the perfect supercell's in r²SCAN, with guessed springs for new bonds. Those that a local mode needs were then calculated, by further moves along it, until at least 95% of it lay along calculated moves. That analysis is by our own code. To compare methods, the screened hybrid HSE06 and the GGAs PBEsol and RPBE were each set to relax the defect in that cell, and to move it there along the highest of those modes, up to three (only the highest of a degenerate set), allowing for a small change in their shape. All keep that one lattice. Each method's own would change its values. There is no dispersion term, spin–orbit coupling, temperature or zero-point expansion of the lattice.", "lab_check": "For modes of heavier atoms, r²SCAN passed a check against 45 measured lines in semiconductors, with none in an oxide. It found no mode for one. Its harmonic values of the rest were 2.0% off on average and 9% at worst, and its changes between defects in one host were 8% off, with the right sign in 269 of the 270 that were over 3%. HSE06 was about 2% off, and PBEsol and RPBE 3 to 4% too low. Over both H and heavier atoms, 45 isotope shifts were 4.6% off. Most of the measured lines were read in abstracts, reviews and tables, and no mode in a gap of the host's bands was among them.", "known_error": "In 95 defects in oxides, nitrides and other crystals with wide gaps, a cell of about twice this size changed local modes by 0.5% on average and 2.6% at most, but for one that relaxed otherwise. A 2×2×2 k-mesh changed those of about 120 defects by 0.2% on average and 3% at most. Harder PAW files at 950 eV changed 115 defects' modes by 0.5% on average and 7% at most. Moving every atom changed three defects' by at most 0.2%. A mode near a band's edge can count as local in one cell and not in another, and one can be missed if it's weakly localised, above all in a gap, or if it lies mostly on a displaced neighbour. Under 1,000 cm⁻¹ HSE06's values, which come from its forces, are now and then rough. ", "definitions": "A local mode here lies outside the perfect crystal's phonon bands (over 1% above their top, or in a gap and 2.5% clear of them), and has at least 30% of its kinetic energy on the light atoms and their neighbours. The defect's other atoms may have modes of their own, which are given apart, and only where they were calculated and lie over 2% above the bands. The point group is that of the atoms within about 3 Å of the defect, to 0.05 Å. Modes that it makes degenerate are given as one, at their mean, since the cell's shape and its k-points can split them, and can lower the point group too. Wavenumbers are harmonic unless they're called anharmonic, and are for each element's commonest isotope. Whether a mode shows in infrared absorption or Raman scattering isn't calculated. A light atom's force constants and own wavenumbers are with every other atom held, along its three principal axes, and aren't lines of a spectrum. Its quartiles are those of the wavenumbers among which its kinetic energy along that axis is shared once all atoms move. Inside the host's bands these are rough, since they rest mostly on the perfect crystal's force constants, and are no sharp lines. A small v is a vacancy.", "notes": ["PBEsol has no value for a mode that may mix strongly with others in that method, or that it found unstable."], "structure_in_r²SCAN": {"shape": "One Hf lies on a 4-fold site of Si, with 5 N at 1.96 to 2.62 Å. One B lies on a 4-fold site of Si, with 4 N at 1.52 to 1.78 Å. Those two atoms are 2.85 Å apart.", "point_group": "C1, but within 0.15 Å of Cs", "atoms_Å": {"B#1": "0.000 0.000 0.000", "N#2": "1.294 -0.789 -0.001", "N#3": "-0.139 0.804 1.358", "N#4": "-0.148 0.799 -1.361", "N#5": "-1.281 -1.239 -0.002", "Hf#6": "0.887 -2.711 -0.009", "Si#7": "2.916 -0.373 0.014", "N#8": "2.740 -3.609 -0.008", "N#9": "0.167 -3.440 1.706", "Si#10": "-2.222 -1.649 -1.424", "Si#11": "-2.213 -1.653 1.422"}, "largest_force_left_eV/Å": 0.007}, "electrons_in_r²SCAN": {"net_spin_μB": 0, "least_gap_within_one_spin_at_the_k_point_eV": 4.22, "energies_of_other_net_spins_above_it_unrelaxed_eV": {"2 μB": 4.3}}, "top_of_the_host's_phonon_bands_in_r²SCAN": "1121 cm⁻¹, from the force constants of a perfect cell of 168 sites. Those lack the long-range field of the longest longitudinal optical waves, which may lie higher, or in a gap. Without that field a gap among the optical bands can also close, and a mode in it then isn't listed.", "local_modes": [{"r²SCAN_wavenumber_cm⁻¹": 818, "degeneracy": 1, "lies": "in the gap between the host's phonon bands, from 735 to 854 cm⁻¹", "shares_of_its_kinetic_energy": {"N#3": 0.23, "B#1": 0.22, "N#4": 0.18, "N#5": 0.03}, "moves_for_a_longest_of_1": {"B#1": "0.05 -0.12 -0.99", "N#2": "0.01 0.10 0.01", "N#3": "-0.05 0.23 0.88", "N#4": "0.05 -0.24 0.77", "N#5": "-0.04 -0.02 -0.34", "N#8": "-0.14 0.05 0.07", "N#9": "0.04 0.03 -0.08", "Si#10": "0.05 0.05 0.10", "Si#11": "-0.03 -0.01 0.08"}, "changes_of_bonds_with_those_moves": {"B#1–N#2": -0.15, "B#1–N#3": 1.79, "B#1–N#4": -1.57}, "direction_of_B#1's_move": "8° from the c axis", "isotopes_in_r²SCAN": [{"change": "¹⁰B in place of ¹¹B at B#1", "wavenumber_cm⁻¹": 827, "shift_cm⁻¹": 8.2}], "by_method_cm⁻¹": {"r²SCAN": 818, "HSE06": 833, "RPBE": 835}, "methods'_range_as_%_of_their_mean": 2.0}, {"r²SCAN_wavenumber_cm⁻¹": 815, "degeneracy": 1, "lies": "in the gap between the host's phonon bands, from 735 to 854 cm⁻¹", "shares_of_its_kinetic_energy": {"B#1": 0.21, "N#4": 0.12, "N#2": 0.09, "N#9": 0.09, "N#8": 0.09, "N#3": 0.04, "N#5": 0.04}, "moves_for_a_longest_of_1": {"B#1": "0.48 -0.86 0.15", "N#2": "0.02 0.59 0.00", "N#3": "-0.02 -0.03 0.40", "N#4": "-0.02 0.03 -0.67", "N#5": "-0.34 -0.17 0.00", "Si#7": "-0.07 -0.13 0.01", "N#8": "-0.52 0.22 0.02", "N#9": "0.21 0.21 -0.50", "Si#10": "0.07 0.05 0.06", "Si#11": "0.08 0.03 -0.06"}, "changes_of_bonds_with_those_moves": {"B#1–N#2": -1.15, "B#1–N#3": 0.68, "B#1–N#4": 1.21, "B#1–N#5": 0.11}, "direction_of_B#1's_move": "81° from the c axis", "isotopes_in_r²SCAN": [{"change": "¹⁰B in place of ¹¹B at B#1", "wavenumber_cm⁻¹": 823, "shift_cm⁻¹": 8.2}], "by_method_cm⁻¹": {"r²SCAN": 815, "HSE06": 821, "PBEsol": 813, "RPBE": 815}, "methods'_range_as_%_of_their_mean": 1.0}, {"r²SCAN_wavenumber_cm⁻¹": 772, "degeneracy": 1, "lies": "in the gap between the host's phonon bands, from 735 to 854 cm⁻¹, but so near them that the longest longitudinal optical waves, which the cell lacks, may reach it", "shares_of_its_kinetic_energy": {"N#5": 0.23, "B#1": 0.18, "Si#7": 0.1, "Si#10": 0.09, "Si#11": 0.08, "N#2": 0.05, "N#3": 0.03, "N#4": 0.03}, "moves_for_a_longest_of_1": {"B#1": "-0.97 0.19 0.00", "N#2": "-0.34 0.32 0.00", "N#3": "0.32 0.03 -0.12", "N#4": "0.31 0.05 0.08", "N#5": "-0.74 -0.67 -0.02", "Si#7": "0.46 0.05 0.02", "N#8": "-0.09 0.06 -0.01", "Si#10": "0.28 0.25 0.22", "Si#11": "0.28 0.24 -0.19"}, "changes_of_bonds_with_those_moves": {"B#1–N#2": 0.47, "B#1–N#3": -0.3, "B#1–N#4": -0.26, "B#1–N#5": 0.43}, "isotopes_in_r²SCAN": [{"change": "¹⁰B in place of ¹¹B at B#1", "wavenumber_cm⁻¹": 779, "shift_cm⁻¹": 6.5}, {"change": "¹⁵N in place of ¹⁴N at N#5", "wavenumber_cm⁻¹": 767, "shift_cm⁻¹": -5.5}], "by_method_cm⁻¹": {"r²SCAN": 772, "HSE06": 776, "PBEsol": 760, "RPBE": 764}, "methods'_range_as_%_of_their_mean": 2.2}], "light_atoms_in_r²SCAN": [{"atom": "B#1", "neighbours_Å": {"N#2": 1.515, "N#3": 1.584, "N#4": 1.585, "N#5": 1.782}, "principal_axes": [{"axis": "-0.64 0.77 0.01", "force_constant_eV/Å²": 26.7, "own_wavenumber_cm⁻¹": 812, "quartiles_cm⁻¹": [740, 820, 950]}, {"axis": "-0.01 0.01 -1.00", "force_constant_eV/Å²": 23.3, "own_wavenumber_cm⁻¹": 759, "quartiles_cm⁻¹": [660, 750, 820]}, {"axis": "0.77 0.64 0.00", "force_constant_eV/Å²": 11.2, "own_wavenumber_cm⁻¹": 526, "quartiles_cm⁻¹": [320, 480, 610]}]}], "bonds_by_method_Å": {"B#1–N#2": {"r²SCAN": 1.515, "HSE06": 1.522, "PBEsol": 1.522, "RPBE": 1.523}}, "host_crystal": {"primitive_cell_Å": ["0.0000 0.0000 -2.9061", "3.8027 -6.5865 0.0000", "-7.6055 0.0000 0.0000"], "supercell_matrices": {"84 sites": [[2, 1, 0], [2, -1, -1], [-2, 0, -1]]}}, "run_times": ["r²SCAN relaxation, force constants and local modes, in VASP, in the small cell (84 atoms): 2,985 s on 16 vCPUs (AMD EPYC).", "HSE06 relaxation and displacements, in VASP, in the small cell (84 atoms): 1,285 s on 16 vCPUs (Intel Xeon).", "PBEsol relaxation and displacements, in VASP, in the small cell (84 atoms): 446 s on 16 vCPUs (AMD EPYC).", "RPBE relaxation and displacements, in VASP, in the small cell (84 atoms): 424 s on 16 vCPUs (Intel Xeon).", "r²SCAN single point at another spin, in VASP, in the small cell (84 atoms): 140 s on 16 vCPUs (Intel Xeon)."]}